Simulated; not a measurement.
{"series": "Pairs of Mg on a site of Hf with a defect on a site of O in polar Hf0.5Zr0.5O2 with its cations ordered, at the charge -2", "what_changes": "the partner", "about": "These values are gathered from the members' own records, and the series may have further members that aren't given here. A pair of members is compared in the methods that have both. The methods disagree on it if two put it in opposite orders, each by more than any stated margin, and it's otherwise too close to tell if one is within that margin. Signs are counted likewise. A percentage is null where the mean size is within the margin. Agreement between methods doesn't show that they're right.", "quantities": [{"quantity": "the relaxation volume with the Fermi level tied to the valence band's edge, in Å³", "methods_and_checks": ["Plane-wave PAW DFT, from supercells' stresses, with each method on its own lattice. Against measurements, and as a share of their mean size, HSE06 missed the volumes of 12 dopants in Si, Ge, GaAs and diamond by 20% on average, the pressure shifts of 16 levels in Si, Ge, GaAs and InP by 19%, and the traceless dipoles of 6 defects in Si and diamond by 26%, with every clear sign right. Most of those levels' shifts are largely the band's own. No other host was checked, and so no oxide or nitride."], "members": [{"member": "C on a site of O", "HSE06": 7.2, "DD-r²SCAN": 7.1, "r²SCAN": 7.4}, {"member": "a vacancy of O", "HSE06": -1.0, "DD-r²SCAN": -0.8, "r²SCAN": -0.9}], "agreement": {"margin": 0.7, "all methods": {"on_each_member's_sign": {"agree": 2, "disagree": 0}, "on_each_pair's_order": {"agree": 1, "disagree": 0}}, "DD-r²SCAN against HSE06": {"on_each_member's_sign": {"agree": 2, "disagree": 0}, "on_each_pair's_order": {"agree": 1, "disagree": 0}, "mean_difference": 0.05, "mean_absolute_difference_as_percent_of_the_mean_size": 3.7, "mean_absolute_difference_in_changes_between_members_as_percent_of_their_mean_size": 3.7}, "r²SCAN against HSE06": {"on_each_member's_sign": {"agree": 2, "disagree": 0}, "on_each_pair's_order": {"agree": 1, "disagree": 0}, "mean_difference": 0.15, "mean_absolute_difference_as_percent_of_the_mean_size": 3.7, "mean_absolute_difference_in_changes_between_members_as_percent_of_their_mean_size": 1.2}}}]}